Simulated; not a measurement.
{"reaction": "MoF6 + HCl → MoClF5 + HF", "what": "Protolysis in the gas: the Cl of HCl takes the place of F on Mo, and that leaves with its H.", "about": "One reaction of two uncharged molecules in the gas. The first is a precursor for atomic layer or chemical vapour deposition, a fragment of one or the product of its earlier exchanges, and the other a co-reactant, etchant, by-product or radical that it may meet. Such reactions run where doses overlap, and are only analogues of those on a surface. The reaction was listed by rule, so the same pair may react faster in another way, and its molecules may never have been made. Each is taken as a monomer, though some, such as BH3 and many of Al's, dimerise. Formulas show which atoms are joined, and no multiple bonds.", "method": {"program": "PySCF 2.15.1, in Gaussian basis sets with density fitting. Elements beyond Kr have scalar-relativistic core potentials, and lighter ones no relativity.", "search": "The learned potential OrbMol-v2 searched each molecule's shapes, conformers and spins. It sought the path from random guesses with the bonds half made, and by drawing the free molecules together, and followed each saddle down on both sides. Isomers of one complex are taken to interconvert freely.", "structures": "The lowest few forms of each molecule and the lowest path's saddles were relaxed in ωB97X-D3(BJ), in def2-TZVP with def2-SVP on C and H. So were that path's intermediates, and the reactants' complex and the deepest one where the potential binds them by over 34 kJ/mol, in one whole spin. That functional also gave the harmonic vibrations (by finite differences), the dipoles, the Mayer bond orders and the Hirshfeld charges, whose free atoms are spherical, spin-restricted Hartree–Fock ones.", "energies": "Single points on those structures in def2-TZVPD, with no counterpoise correction. ωB97M-V is the main method, and each molecule has the spin that is lowest in it. Open shells are unrestricted, and so is a singlet saddle, pair's complex or molecule with a partly filled d shell, where ωB97X-D3(BJ) finds that lower. Those states were tested for stability only in that functional, from which the others start. The d⁰ molecules of Cr, Ru and Os were tested too, unless a doubt says otherwise, but are taken as open shells only where all four functionals prefer that by 8 kJ/mol or more, since exact exchange favours it. Other singlet molecules are restricted and untested. r²SCAN has no exact exchange, and usually puts barriers too low. Spin–orbit coupling is left out, but for the levels of free O, OH and halogen atoms, which are from separate first-order PBE0 runs in our DFT code.", "CCSD(T)": "On restricted Hartree–Fock orbitals with a frozen core, in def2-TZVPP, plus MP2's change on going to def2-QZVPP. It isn't extrapolated to a complete basis. Transition metals' outer s and p shells, and the d shells of Ga to Br and In to I, are correlated in these valence bases with no counterpoise correction, which overbinds their saddles and complexes (by up to 26 kJ/mol, or 39%, in a few tests in MP2).", "thermal_terms": "Ideal gases at 1 bar, of rigid rotors with unscaled harmonic vibrations, each in one conformer. The entropy of modes under about 100 cm⁻¹ is damped by Grimme's formula. All the methods share these terms.", "rates": "Transition-state theory from the free reactants over each saddle, with Eckart's tunnelling. That is in series with their meeting, as hard spheres 5 Å across, and with the products' parting, by detailed balance with such a meeting (or for a single product, with its falling apart at kT/h). They're forward rates, in the limit of high pressure, with any complex in a steady state. An error of 10 kJ/mol changes one eightfold at 300 °C. The shared entropies' error can be tenfold too, and isn't in the spread."}, "known_errors": ["Against measurements on small molecules, ωB97M-V missed three of our five marks. Its reaction enthalpies are off by 7 kJ/mol on average (8%) in 27 cases with no transition metal, which passed, and by 20 (24%) in 14 with one, which missed. Its 16 rates of abstraction are off threefold on average, which passed. Its 12 other rates are off twentyfold, and their changes between like cases by 106%, which missed. The worst are its only two of transition metals: Ti(NMe2)4 with NH3 is ten million times too slow, for no known reason, and Fe(CO)4 with H2, which changes spin, 20,000 times too fast. Its 20 activation energies are off by 7 kJ/mol (42%), which missed. In that order CCSD(T), which lacks that Ti case, is off by 6%, 16%, elevenfold, eightfold and 21%. Four more cases have no calculated rate. Nearly all the rates are of silanes and germanes, and none is of Mo, W, Ru, Rh or Ir, nor of an exchange between centres, a silylation, an addition to an oxo or a transfer of O.", "In 47 random cases with a rate, most of them small, a separate search from other random starts gave one over ten times higher in 1 (2%), by 300,000 times, and over ten times lower in 2.", "DFT refines only the potential's lowest saddle for a stage, unless that fails. "], "molecules": {"MoF6": {"spin": "singlet", "reacting_bonds": ["Mo–F 1.82 Å, order 0.97"], "charges_e": ["Mo +1.15"], "dipole_D": 0.0, "symmetry_number": 24}, "HCl": {"spin": "singlet", "reacting_bonds": ["H–Cl 1.28 Å, order 0.99"], "dipole_D": 1.26, "symmetry_number": 1}, "MoClF5": {"spin": "singlet", "reacting_bonds": ["Mo–Cl 2.24 Å, order 1.19"], "charges_e": ["Mo +1.06"], "dipole_D": 0.99, "symmetry_number": 4}, "HF": {"spin": "singlet", "reacting_bonds": ["H–F 0.93 Å, order 0.97"], "dipole_D": 1.9, "symmetry_number": 1}}, "reaction_enthalpy_at_298_K_kJ_mol": {"ωB97M-V": 36.0, "PW6B95-D3(BJ)": 24.0, "PBE0-D3(BJ)": 23.7, "r²SCAN-D4": 30.9, "CCSD(T)": 25.5, "range": "12.3 kJ/mol, 44% of their mean size", "signs": "agree"}, "of_which_zero_point_kJ_mol": 3.6, "reaction_entropy_at_298_K_J_mol_K": 12.1, "ωB97M-V_reaction_free_energy_at_1_bar_kJ_mol": {"100 °C": 31.6, "200 °C": 30.4, "300 °C": 29.2, "400 °C": 28.0}, "paths": [{"whole_spin": "singlet", "tries": 192, "path": "The lowest found. A lower one may exist.", "stages": [{"saddle_between": "the reactants' complex and the products' complex, by descents in DFT", "imaginary_mode_cm-1": "578i", "enthalpy_over_the_free_reactants_at_298_K_kJ_mol": {"ωB97M-V": 91.6, "PW6B95-D3(BJ)": 86.9, "PBE0-D3(BJ)": 84.5, "r²SCAN-D4": 75.3, "CCSD(T)": 95.7, "range": "20.4 kJ/mol, 24% of their mean size", "signs": "agree"}, "of_which_zero_point_kJ_mol": 3.2, "entropy_at_298_K_J_mol_K": -135.4, "parting": ["Mo–F 2.07 Å, order 0.55", "H–Cl 1.46 Å, order 0.59"], "forming": ["Mo–Cl 2.64 Å, order 0.68", "H–F 1.23 Å, order 0.34"], "charge_on_the_first_reactants_atoms_e": -0.03, "structure_Å": "Mo 0.00 0.00 0.00; F -1.20 0.98 -0.96; F 0.10 -1.83 0.95; F 0.02 -1.05 -1.48; F 0.79 1.64 -0.06; F -0.51 0.43 1.68; F 1.77 -0.41 0.09; Cl -2.29 -1.28 0.28; H -1.12 -1.96 0.82"}]}], "rates": {"°C": [100, 200, 300, 400], "log10_rate_constant_cm3_per_molecule_and_s": {"ωB97M-V": [-26.2, -23.4, -21.5, -20.1], "PW6B95-D3(BJ)": [-25.6, -22.8, -21.0, -19.7], "PBE0-D3(BJ)": [-25.2, -22.6, -20.8, -19.5], "r²SCAN-D4": [-23.9, -21.5, -20.0, -18.8], "CCSD(T)": [-26.8, -23.8, -21.8, -20.4], "range": [2.9, 2.3, 1.8, 1.6]}, "ωB97M-V_log10_chance_per_collision": [-16.8, -14.0, -12.1, -10.8], "ωB97M-V_limited_at_300_°C_by": "a saddle", "ωB97M-V_tunnelling_factor_at_the_highest_saddle": [1.2, 1.1, 1.1, 1.1]}, "doubts": ["Some of these results are doubtful; see the notes after them."], "notes_on_the_results": {"doubts": ["On the potential the singlet saddle's descent towards the products stops in a strained form, about 29 kJ/mol over them. The way between the two wasn't sought, so the barrier may be higher."]}, "run_times": ["search over shapes, conformers and spins, with the learned potential OrbMol-v2, 4 runs (2 to 7 atoms): 10 to 26 s each on 4 vCPUs (AMD EPYC).", "ωB97X-D3(BJ) relaxations and vibrations, and single points in four functionals, in PySCF, 2 runs (7 atoms): 222 to 398 s each on 8 vCPUs (AMD EPYC, Intel Xeon).", "ωB97X-D3(BJ) relaxations and vibrations, and single points in four functionals, in PySCF, 2 runs (2 atoms): 8 to 10 s each on 4 vCPUs (AMD EPYC).", "search for a reaction's path, with the learned potential OrbMol-v2, 2 runs (9 atoms): 103 to 192 s each on 16 vCPUs (Intel Xeon).", "ωB97X-D3(BJ) saddle search and vibrations, and single points in four functionals, in PySCF (9 atoms): 1,080 s on 8 vCPUs (AMD EPYC).", "CCSD(T) in a triple-zeta basis, and MP2 in that and a quadruple-zeta one, in PySCF, 3 runs (7 to 9 atoms): 585 to 2,533 s each on 16 vCPUs (AMD EPYC).", "CCSD(T) in a triple-zeta basis, and MP2 in that and a quadruple-zeta one, in PySCF, 2 runs (2 atoms): 4 s each on 4 vCPUs (AMD EPYC)."]}